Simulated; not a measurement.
{"material": "R3m NiS(11-20) on I-42d ZnCN₂(110)", "family": "metals on semiconductors and insulators", "design": {"substrate": "ZnCN2", "film": "NiS", "fit": 1}, "method": "One abrupt interface between two stoichiometric slabs in vacuum, at 0 K, with the film strained to the substrate. Indices are on the axes of each space group's standard setting. Each crystal was relaxed beforehand in r²SCAN+rVV10 in VASP. The learned potential PET-MAD ranked its faces and endings, and with D3 chose the arrangement, and but for magnetic metals and some other magnets set the film's thinning and inner displacements and each slab's far face, which DFT holds as they are. r²SCAN+rVV10 in our DFT code (PAW, 480 eV, dipole correction) relaxed up to 6 Å on each side of the interface, and the same atoms of each slab alone, for up to three pairs of endings. The values are those of the pair with the highest work of separation less the cost of its two cuts, which is the potential's less what the bare slabs gain in DFT. Band edges are those of the unstrained bulk crystals in HSE06, plus any spin–orbit shift from r²SCAN in VASP, lined up by the atoms' potentials in each slab's middle, and followed to the interface along any field there.", "check_against_measurements": {"summary": "The barriers were compared with published measurements on 249 pairs, whatever face was measured and with a pair's two barriers related by its measured gap, and were 0.45 eV off for electrons and 0.53 for holes (root mean square), with the largest misses on wide gaps. Their differences between two substrates under one metal beat predicting none, though for electrons only narrowly without the gaps of over 5 eV, but those between two metals on one substrate didn't: they were 0.44 eV off against 0.38, though 70% of those measured at 0.2 eV or more had the right sign. The works were compared with those of 62 pairs, mostly from liquid drops on ceramics or glass and then raised by 28% (the median by which the solid metals' calculated surface energies exceed their liquids' measured surface tensions), and were 0.76 J/m² too high on average, most of all on nitrides, SiC and diamond, and their differences were worse than predicting none (1.04 against 0.54 J/m²). The dipole is unchecked. Where two metals' barriers were calculated to differ by 0.65 eV or more, the measured difference was typically a third of that, so a ranking of metals is the calculation's, and may not hold in real contacts. The 25 electron barriers that were calculated at 0.6 eV or less, with 1.5 eV or more for holes, were 0.5 eV too low on average. About a fifth of the library was added after this comparison: most of its magnets, ordered alloys and semimetals, every crystal of over 24 atoms, and those with Pr, Nd or a noble gas. Eleven electron barriers with those metals, seven of them Cr's, were then 0.77 eV off, or 0.43 without Cr on BN, which was 2.2 eV too low. Three more were stopped unfinished.", "properties": {"electron barrier": {"bar": "missed, with an error in a change of substrate of 0.63 eV, against a bar of 0.40 and 1.31 for predicting no change", "least_change_taken_as_resolved": "0.65 eV"}, "hole barrier": {"bar": "missed, with an error in a change of substrate of 0.80 eV, against a bar of 0.40 and 1.71 for predicting no change", "least_change_taken_as_resolved": "0.8 eV"}}, "failed": {"a barrier's change between two metals on one substrate": "an error of 0.44 eV, against a bar of 0.40 and 0.38 for predicting no change", "work of separation": "an error in a change of 1.04 J/m², against a bar of 0.45 and 0.54 for predicting no change"}}, "known_limit": "Against measurements of liquid metals on crystals with a gap, this method's works of separation did worse than predicting no change. They are those of ideal, clean faces, and can be many times the measured ones, above all on diamond, SiC and nitrides. Our DFT code often warns that a k-mesh, which is shifted off Γ, lacks the crystal's symmetry. For 107 bulk crystals with that warning, the HSE06 gaps were within 0.1 eV of VASP's. Its effect on the slabs is untested.", "warnings": ["Nothing tests how far the two crystals would react in time, or whether this interface could be grown. Other faces, endings or oxygen contents can give very different values."], "substrate": {"formula": "ZnCN2", "space_group": "I-42d", "lattice_lengths_A": [8.693, 8.693, 5.449], "face": "(110)", "cells_in_the_ending": 1, "outer_planes_before_relaxing": "N, ZnC at 0.5 Å, N₂ at 0.8 Å, ZnC at 1.1 Å", "on_the_relaxed_bare_face": "each element's outermost atom lies at a depth of 0.0 Å for N, 0.3 Å for C and 0.9 Å for Zn", "hse06_gap_eV": 4.92, "r2scan_rvv10_gap_without_spin_orbit_coupling_eV": 3.79, "spin_orbit_coupling_included": true, "bare_ionisation_energy_eV": 7.4, "bare_electron_affinity_eV": 2.48}, "film": {"formula": "NiS", "space_group": "R3m", "lattice_lengths_A": [9.471, 9.471, 3.118], "face": "(11-20)", "cells_in_the_ending": 1, "outer_planes_before_relaxing": "S, Ni at 0.3 Å, NiS at 1.6 Å, Ni at 2.8 Å", "on_the_relaxed_bare_face": "each element's outermost atom lies at a depth of 0.0 Å for S and 0.7 Å for Ni", "note": "The lattice lengths are the unstrained crystal's, and the bare levels the strained film's.", "bare_work_function_eV": 5.69}, "fit": "6 cells of NiS(11-20) on 3 of ZnCN₂(110), with [1-10-1] along [001], in 100.5 Å² and 252 atoms; the film is strained by +1.4% and −3.1% in the plane and +1.0% along its normal", "values": {"electron_barrier_eV": 3.35, "hole_barrier_eV": 1.57, "work_of_separation_J_per_m2": 0.52, "shortest_distance_across_A": 2.0, "interface_dipole_eV": -0.14}, "standard_errors": {}, "definitions": {"electron_barrier_eV": "The substrate's conduction edge less the Fermi level.", "hole_barrier_eV": "The Fermi level less the substrate's valence edge.", "work_of_separation_J_per_m2": "The energy to part the interface into two relaxed slabs, with the film still strained.", "shortest_distance_across_A": "The shortest distance between an atom of the substrate and one of the film.", "interface_dipole_eV": "How far joining raises the film's levels against the substrate's, from where a common vacuum level puts them."}, "search": ["the learned potential PET-MAD, with D3's dispersion, relaxed 96 placings of 3 pairs of endings, and has a work of separation of 0.38 J/m² for this one", "ZnCN₂ ends, before relaxing and in one cell of its face, in N, ZnC at 0.5 Å, N₂ at 0.8 Å, ZnC at 1.1 Å", "NiS ends, before relaxing and in one cell of its face, in S, Ni at 0.3 Å, NiS at 1.6 Å, Ni at 2.8 Å"], "other_endings": ["in the same DFT with NiS ending in Ni, S at 0.3 Å, S at 1.9 Å, Ni at 2.2 Å, which ranks 0.08 J/m² behind: electron barrier 3.41 eV, hole barrier 1.51 eV, dipole −0.31 eV and work of separation 0.49 J/m², with a bare work function of 5.59 eV for NiS and Ni–N nearest across (its joined cell's furthest atom, of N, moved 1.10 Å; less sure, for a rearranged bare slab)", "in the same DFT with NiS ending in NiS, Ni at 1.2 Å, S at 1.6 Å, which ranks 0.11 J/m² behind: electron barrier 3.28 eV, hole barrier 1.64 eV, dipole −0.40 eV and work of separation 0.52 J/m², with a bare work function of 5.35 eV for NiS and Ni–N nearest across (its joined cell's furthest atom, of Ni, moved 1.10 Å; less sure, for a rearranged bare slab)"], "bonding": "shortest distance across 2.00 Å (Ni–N, the film's atom first); contacts within 1.17 times their covalent radii and 0.7 Å of both atoms' shortest: Ni–N 3.0 per nm² at 2.00–2.10 Å, S–Zn 2.0 per nm² at 2.41–2.47 Å, Ni–Zn 1.0 per nm² at 2.60 Å", "structure": {"cell_A": [[5.449, 0.0, 0.0], [-2.725, 18.44, 0.0], [0.0, 0.0, 44.8]], "symbols": "N C Zn N N Zn C N N C Zn N N Zn C N N C Zn N N Zn C N N C Zn N N Zn C N N C Zn N N Zn C N N C Zn N N Zn C N N C Zn N N Zn C N N C Zn N N Zn C N N C Zn N N Zn C N N C Zn N N Zn C N N C Zn N N Zn C N N C Zn N N Zn C N N C Zn N N Zn C N N C Zn N N Zn C N N C Zn N N Zn C N N C Zn N N Zn C N N C Zn N N Zn C N N C Zn N N Zn C N S Ni Ni S Ni S S Ni Ni S Ni S S Ni Ni S Ni S S Ni Ni S Ni S S Ni Ni S Ni S S Ni Ni S Ni S S Ni Ni S Ni S S Ni Ni S Ni S S Ni Ni S Ni S S Ni Ni S Ni S S Ni Ni S Ni S S Ni Ni S Ni S S Ni Ni S Ni S S Ni Ni S Ni S S Ni Ni S Ni S S Ni Ni S Ni S S Ni Ni S Ni S S Ni Ni S Ni S", "substrate_atoms": 144, "positions_from_the_learned_potential_A": [[-1.75, 13.72, 6.64], [-0.65, 14.12, 6.86], [0.6, 16.41, 7.45], [0.51, 14.55, 7.07], [-0.93, 17.57, 7.39], [2.04, 13.45, 7.51], [-2.05, 17.23, 7.74], [2.29, 16.97, 8.18], [2.24, 13.71, 9.57], [3.36, 13.43, 9.96], [2.04, 17.26, 10.16], [-0.97, 13.09, 10.32], [0.43, 16.14, 10.41], [0.66, 14.13, 10.65], [-0.68, 16.52, 10.77], [-1.78, 16.84, 11.17], [0.93, 13.91, 12.64], [2.04, 14.24, 13.03], [-2.04, 16.62, 13.16], [3.16, 14.63, 13.36], [1.8, 17.7, 13.52], [-0.68, 13.55, 13.72], [0.68, 17.32, 13.85], [-0.43, 16.98, 14.24], [-0.43, 13.75, 15.72], [0.68, 13.42, 16.1], [-0.68, 17.18, 16.23], [1.8, 13.03, 16.43], [-2.29, 16.11, 16.59], [-2.04, 14.11, 16.79], [2.04, 16.49, 16.92], [0.93, 16.83, 17.31], [-1.71, 13.87, 18.76], [-0.6, 14.2, 19.16], [0.76, 16.57, 19.3], [0.5, 14.57, 19.52], [-0.81, 17.7, 19.68], [2.14, 13.5, 19.86], [-1.92, 17.28, 19.94], [2.42, 16.91, 20.29], [2.65, 13.71, 21.8], [-1.68, 13.46, 22.23], [2.34, 17.17, 22.3], [-0.59, 13.1, 22.66], [0.77, 16.02, 22.67], [1.12, 14.07, 23.0], [-0.35, 16.39, 22.96], [-1.48, 16.71, 23.32], [3.7, 1.43, 6.64], [4.8, 1.83, 6.86], [0.6, 4.11, 7.45], [0.51, 2.26, 7.07], [4.52, 5.27, 7.39], [2.04, 1.15, 7.51], [3.39, 4.94, 7.74], [2.29, 4.68, 8.18], [2.24, 1.42, 9.57], [3.36, 1.14, 9.96], [2.04, 4.97, 10.16], [4.48, 0.79, 10.32], [0.43, 3.85, 10.41], [0.66, 1.84, 10.65], [4.77, 4.22, 10.77], [3.67, 4.55, 11.17], [0.93, 1.61, 12.64], [2.04, 1.95, 13.03], [3.41, 4.33, 13.16], [3.16, 2.33, 13.36], [1.8, 5.41, 13.52], [4.77, 1.26, 13.72], [0.68, 5.02, 13.85], [-0.43, 4.69, 14.24], [5.02, 1.46, 15.72], [0.68, 1.13, 16.1], [-0.68, 4.89, 16.23], [1.8, 0.74, 16.43], [3.16, 3.81, 16.59], [3.41, 1.82, 16.79], [2.04, 4.2, 16.92], [0.93, 4.53, 17.31], [3.7, 1.63, 18.8], [4.82, 1.93, 19.2], [0.55, 4.31, 19.26], [0.48, 2.3, 19.56], [4.36, 5.4, 19.48], [2.11, 1.25, 19.92], [3.24, 5.07, 19.84], [2.13, 4.81, 20.28], [2.55, 1.4, 21.91], [3.71, 1.11, 22.17], [2.25, 4.91, 22.33], [4.87, 0.76, 22.34], [0.85, 3.83, 23.28], [0.99, 1.8, 23.04], [-0.29, 4.09, 22.77], [4.07, 4.3, 22.36], [0.98, 7.58, 6.64], [2.07, 7.97, 6.86], [3.33, 10.26, 7.45], [3.23, 8.4, 7.07], [1.79, 11.42, 7.39], [-0.68, 7.3, 7.51], [0.67, 11.08, 7.74], [-0.44, 10.82, 8.18], [-0.48, 7.56, 9.57], [0.64, 7.28, 9.96], [-0.68, 11.12, 10.16], [1.76, 6.94, 10.32], [3.15, 9.99, 10.41], [3.39, 7.99, 10.65], [2.05, 10.37, 10.77], [0.94, 10.69, 11.17], [3.65, 7.76, 12.64], [-0.68, 8.1, 13.03], [0.68, 10.48, 13.16], [0.43, 8.48, 13.36], [-0.93, 11.55, 13.52], [2.04, 7.4, 13.72], [3.41, 11.17, 13.85], [2.29, 10.83, 14.24], [2.29, 7.61, 15.72], [3.41, 7.27, 16.1], [2.04, 11.04, 16.23], [-0.93, 6.89, 16.43], [0.43, 9.96, 16.59], [0.68, 7.96, 16.79], [-0.68, 10.35, 16.92], [3.65, 10.68, 17.31], [0.9, 7.77, 18.79], [2.01, 8.09, 19.18], [3.34, 10.46, 19.29], [3.12, 8.47, 19.52], [1.72, 11.54, 19.66], [-0.72, 7.34, 19.8], [0.6, 11.2, 20.01], [-0.52, 10.89, 20.39], [-0.47, 7.56, 21.82], [0.64, 7.23, 22.22], [-0.94, 11.02, 22.34], [1.76, 6.87, 22.54], [2.74, 10.03, 22.47], [3.29, 8.11, 22.68], [1.64, 10.24, 23.0], [0.54, 10.4, 23.5], [2.8, 15.44, 38.16], [-1.11, 14.1, 37.42], [1.93, 16.08, 36.22], [-0.16, 15.82, 36.55], [-1.08, 13.17, 34.88], [2.57, 14.56, 34.67], [-0.34, 16.04, 33.08], [1.48, 14.73, 32.74], [-0.6, 14.33, 31.47], [2.79, 13.47, 31.47], [1.48, 14.73, 30.21], [-0.33, 16.04, 29.8], [2.64, 14.52, 28.26], [-1.09, 13.05, 28.07], [1.9, 15.92, 26.58], [-0.22, 15.33, 26.2], [-1.09, 13.38, 25.54], [2.41, 14.32, 25.09], [3.25, 12.37, 38.16], [-0.65, 11.03, 37.42], [2.39, 13.01, 36.22], [0.29, 12.74, 36.55], [-0.62, 10.09, 34.88], [3.02, 11.48, 34.67], [0.12, 12.96, 33.08], [1.94, 11.65, 32.74], [-0.15, 11.26, 31.47], [3.25, 10.39, 31.47], [1.94, 11.66, 30.21], [0.11, 12.96, 29.87], [3.0, 11.36, 28.26], [-0.53, 10.14, 27.91], [2.32, 12.77, 26.71], [0.27, 12.08, 26.62], [-0.4, 10.3, 25.35], [3.2, 11.51, 25.09], [3.71, 9.29, 38.16], [-0.2, 7.96, 37.42], [2.84, 9.94, 36.22], [0.75, 9.67, 36.55], [-0.17, 7.02, 34.88], [3.48, 8.41, 34.67], [0.57, 9.89, 33.08], [2.39, 8.58, 32.74], [0.3, 8.19, 31.47], [3.7, 7.32, 31.47], [2.39, 8.58, 30.21], [0.58, 9.9, 29.84], [3.55, 8.37, 28.3], [-0.11, 7.04, 28.06], [2.91, 9.75, 26.62], [0.84, 8.96, 26.57], [-0.08, 7.12, 25.6], [3.77, 8.41, 24.99], [4.16, 6.22, 38.16], [0.25, 4.88, 37.42], [3.29, 6.86, 36.22], [1.2, 6.6, 36.55], [0.29, 3.95, 34.88], [3.93, 5.34, 34.67], [1.03, 6.82, 33.08], [2.84, 5.51, 32.74], [0.76, 5.11, 31.47], [4.16, 4.25, 31.47], [2.85, 5.51, 30.21], [1.04, 6.82, 29.88], [3.99, 5.29, 28.31], [0.39, 3.98, 27.9], [3.27, 6.69, 26.76], [1.23, 5.86, 26.73], [0.36, 4.2, 25.34], [3.97, 5.4, 25.11], [4.62, 3.15, 38.16], [0.71, 1.81, 37.42], [3.75, 3.79, 36.22], [1.66, 3.52, 36.55], [0.74, 0.87, 34.88], [4.39, 2.26, 34.67], [1.48, 3.74, 33.08], [3.3, 2.43, 32.74], [1.21, 2.04, 31.47], [4.61, 1.17, 31.47], [3.3, 2.44, 30.21], [1.49, 3.75, 29.83], [4.42, 2.26, 28.33], [0.71, 0.89, 28.12], [3.76, 3.66, 26.68], [1.69, 2.89, 26.44], [0.74, 1.05, 25.61], [4.43, 2.23, 25.11], [5.07, 0.07, 38.16], [-1.56, 17.18, 37.42], [4.2, 0.72, 36.22], [2.11, 0.45, 36.55], [-1.53, 16.24, 34.88], [2.12, 17.63, 34.67], [1.93, 0.67, 33.08], [1.03, 17.8, 32.74], [-1.06, 17.41, 31.47], [2.34, 16.54, 31.47], [1.03, 17.8, 30.21], [1.92, 0.67, 29.9], [2.11, 17.54, 28.26], [-1.46, 16.28, 27.81], [4.11, 0.62, 26.78], [-0.66, 18.26, 26.82], [-1.45, 16.89, 25.29], [2.02, 17.73, 25.17]], "relaxed_positions_A": [[-1.75, 13.72, 6.64], [-0.65, 14.12, 6.86], [0.6, 16.41, 7.45], [0.51, 14.55, 7.07], [-0.93, 17.57, 7.39], [2.04, 13.45, 7.51], [-2.05, 17.23, 7.74], [2.29, 16.97, 8.18], [2.24, 13.71, 9.57], [3.36, 13.43, 9.96], [2.04, 17.26, 10.16], [-0.97, 13.09, 10.32], [0.43, 16.14, 10.41], [0.66, 14.13, 10.65], [-0.68, 16.52, 10.77], [-1.78, 16.84, 11.17], [0.93, 13.91, 12.64], [2.04, 14.24, 13.03], [-2.04, 16.62, 13.16], [3.16, 14.63, 13.36], [1.8, 17.7, 13.52], [-0.68, 13.55, 13.72], [0.68, 17.32, 13.85], [-0.43, 16.98, 14.24], [-0.43, 13.75, 15.72], [0.68, 13.42, 16.1], [-0.68, 17.18, 16.23], [1.8, 13.03, 16.43], [-2.29, 16.11, 16.59], [-2.04, 14.11, 16.79], [2.04, 16.49, 16.92], [0.93, 16.83, 17.31], [-1.71, 13.86, 18.77], [-0.6, 14.2, 19.17], [0.76, 16.59, 19.31], [0.5, 14.59, 19.53], [-0.81, 17.71, 19.67], [2.13, 13.52, 19.87], [-1.92, 17.28, 19.94], [2.42, 16.89, 20.3], [2.65, 13.69, 21.81], [-1.68, 13.44, 22.24], [2.32, 17.14, 22.31], [-0.6, 13.05, 22.68], [0.76, 15.98, 22.65], [1.11, 14.04, 23.02], [-0.37, 16.34, 22.96], [-1.5, 16.64, 23.32], [3.7, 1.43, 6.64], [4.8, 1.83, 6.86], [0.6, 4.11, 7.45], [0.51, 2.26, 7.07], [4.52, 5.27, 7.39], [2.04, 1.15, 7.51], [3.39, 4.94, 7.74], [2.29, 4.68, 8.18], [2.24, 1.42, 9.57], [3.36, 1.14, 9.96], [2.04, 4.97, 10.16], [4.48, 0.79, 10.32], [0.43, 3.85, 10.41], [0.66, 1.84, 10.65], [4.77, 4.22, 10.77], [3.67, 4.55, 11.17], [0.93, 1.61, 12.64], [2.04, 1.95, 13.03], [3.41, 4.33, 13.16], [3.16, 2.33, 13.36], [1.8, 5.41, 13.52], [4.77, 1.26, 13.72], [0.68, 5.02, 13.85], [-0.43, 4.69, 14.24], [5.02, 1.46, 15.72], [0.68, 1.13, 16.1], [-0.68, 4.89, 16.23], [1.8, 0.74, 16.43], [3.16, 3.81, 16.59], [3.41, 1.82, 16.79], [2.04, 4.2, 16.92], [0.93, 4.53, 17.31], [3.69, 1.63, 18.8], [4.81, 1.94, 19.2], [0.52, 4.33, 19.26], [0.47, 2.32, 19.56], [4.33, 5.4, 19.49], [2.1, 1.27, 19.94], [3.2, 5.08, 19.86], [2.09, 4.83, 20.3], [2.51, 1.36, 21.95], [3.68, 1.08, 22.18], [2.19, 4.86, 22.35], [4.85, 0.73, 22.35], [0.79, 3.8, 23.32], [0.97, 1.74, 23.12], [-0.36, 4.03, 22.81], [4.01, 4.21, 22.38], [0.98, 7.58, 6.64], [2.07, 7.97, 6.86], [3.33, 10.26, 7.45], [3.23, 8.4, 7.07], [1.79, 11.42, 7.39], [-0.68, 7.3, 7.51], [0.67, 11.08, 7.74], [-0.44, 10.82, 8.18], [-0.48, 7.56, 9.57], [0.64, 7.28, 9.96], [-0.68, 11.12, 10.16], [1.76, 6.94, 10.32], [3.15, 9.99, 10.41], [3.39, 7.99, 10.65], [2.05, 10.37, 10.77], [0.94, 10.69, 11.17], [3.65, 7.76, 12.64], [-0.68, 8.1, 13.03], [0.68, 10.48, 13.16], [0.43, 8.48, 13.36], [-0.93, 11.55, 13.52], [2.04, 7.4, 13.72], [3.41, 11.17, 13.85], [2.29, 10.83, 14.24], [2.29, 7.61, 15.72], [3.41, 7.27, 16.1], [2.04, 11.04, 16.23], [-0.93, 6.89, 16.43], [0.43, 9.96, 16.59], [0.68, 7.96, 16.79], [-0.68, 10.35, 16.92], [3.65, 10.68, 17.31], [0.89, 7.76, 18.79], [2.0, 8.09, 19.19], [3.33, 10.48, 19.29], [3.11, 8.48, 19.53], [1.71, 11.55, 19.65], [-0.74, 7.35, 19.81], [0.6, 11.19, 20.01], [-0.52, 10.88, 20.39], [-0.49, 7.55, 21.83], [0.61, 7.2, 22.23], [-0.94, 10.98, 22.36], [1.73, 6.83, 22.58], [2.75, 10.0, 22.48], [3.27, 8.07, 22.7], [1.65, 10.21, 23.01], [0.55, 10.37, 23.51], [2.83, 15.46, 38.17], [-1.08, 14.12, 37.42], [1.96, 16.1, 36.23], [-0.13, 15.84, 36.56], [-1.04, 13.19, 34.88], [2.6, 14.58, 34.68], [-0.3, 16.06, 33.09], [1.51, 14.75, 32.74], [-0.57, 14.35, 31.48], [2.82, 13.49, 31.48], [1.51, 14.75, 30.21], [-0.31, 16.05, 29.81], [2.63, 14.54, 28.27], [-1.06, 13.15, 28.07], [1.93, 15.95, 26.62], [-0.2, 15.35, 26.22], [-1.08, 13.38, 25.55], [2.4, 14.32, 25.11], [3.29, 12.39, 38.17], [-0.62, 11.05, 37.42], [2.42, 13.03, 36.23], [0.33, 12.76, 36.56], [-0.59, 10.11, 34.88], [3.06, 11.5, 34.68], [0.15, 12.98, 33.09], [1.97, 11.67, 32.74], [-0.12, 11.28, 31.48], [3.28, 10.41, 31.48], [1.97, 11.67, 30.21], [0.14, 12.98, 29.88], [3.07, 11.41, 28.28], [-0.48, 10.18, 27.92], [2.33, 12.8, 26.76], [0.29, 12.1, 26.66], [-0.4, 10.32, 25.36], [3.21, 11.52, 25.09], [3.74, 9.31, 38.17], [-0.17, 7.98, 37.42], [2.87, 9.96, 36.23], [0.78, 9.69, 36.56], [-0.14, 7.04, 34.88], [3.51, 8.43, 34.68], [0.6, 9.91, 33.09], [2.42, 8.6, 32.74], [0.34, 8.21, 31.48], [3.73, 7.34, 31.48], [2.42, 8.6, 30.21], [0.61, 9.91, 29.85], [3.59, 8.41, 28.32], [-0.07, 7.07, 28.07], [2.94, 9.81, 26.67], [0.88, 9.02, 26.57], [-0.02, 7.17, 25.62], [3.76, 8.41, 25.04], [4.19, 6.24, 38.17], [0.29, 4.9, 37.42], [3.33, 6.88, 36.23], [1.23, 6.62, 36.56], [0.32, 3.97, 34.88], [3.96, 5.36, 34.68], [1.06, 6.84, 33.09], [2.88, 5.53, 32.74], [0.79, 5.13, 31.48], [4.19, 4.27, 31.48], [2.88, 5.53, 30.21], [1.07, 6.84, 29.9], [4.04, 5.3, 28.3], [0.45, 3.99, 27.89], [3.32, 6.75, 26.78], [1.28, 5.92, 26.76], [0.53, 4.45, 25.3], [4.05, 5.45, 25.11], [4.65, 3.17, 38.17], [0.74, 1.83, 37.42], [3.78, 3.81, 36.23], [1.69, 3.54, 36.56], [0.77, 0.89, 34.88], [4.42, 2.28, 34.68], [1.51, 3.76, 33.09], [3.33, 2.45, 32.74], [1.24, 2.06, 31.48], [4.64, 1.19, 31.48], [3.33, 2.45, 30.21], [1.53, 3.76, 29.83], [4.43, 2.28, 28.31], [0.72, 0.89, 28.14], [3.85, 3.71, 26.65], [1.71, 2.99, 26.32], [0.72, 1.11, 25.63], [4.27, 2.1, 25.18], [5.1, 0.09, 38.17], [-1.53, 17.2, 37.42], [4.23, 0.74, 36.23], [2.14, 0.47, 36.56], [-1.5, 16.26, 34.88], [2.15, 17.65, 34.68], [1.97, 0.69, 33.09], [1.06, 17.82, 32.74], [-1.03, 17.43, 31.48], [2.37, 16.56, 31.48], [1.06, 17.82, 30.21], [1.95, 0.68, 29.91], [2.12, 17.54, 28.28], [-1.43, 16.29, 27.84], [4.11, 0.59, 26.83], [-0.67, 18.29, 26.8], [-1.43, 16.9, 25.3], [2.05, 17.73, 25.18]], "largest_force_eV_per_A": 0.033}, "run_times": ["structure search with the learned potential PET-MAD and D3 (252 atoms): 1,179 s on 16 vCPUs (AMD EPYC).", "r²SCAN+rVV10 potentials and edges of a bulk crystal in our DFT code (16 atoms): 10 s on 16 vCPUs (AMD EPYC).", "HSE06 band edges of a bulk crystal in our DFT code (16 atoms): 15 s on 16 vCPUs (AMD EPYC).", "r²SCAN+rVV10 relaxation of a slab in our DFT code, 8 runs (108 to 252 atoms): 187 to 1,807 s each on 16 vCPUs (AMD EPYC, Intel Xeon).", "r²SCAN+rVV10 single point of a slab in our DFT code, 3 runs (252 atoms): 311 to 381 s each on 60 vCPUs (Intel Xeon).", "r²SCAN+rVV10 single point of a slab in our DFT code, 4 runs (108 to 144 atoms): 120 to 373 s each on 16 vCPUs (Intel Xeon)."]}